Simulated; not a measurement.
{"material": "amorphous Ge₂₁Si₁₂S₆₇", "family": "chalcogenide glasses", "design": {"Ge": 21, "As": 0, "Sb": 0, "Si": 12, "Ga": 0, "chalcogens": {"S": 100}}, "nominal_atomic_percent": {"Ge": 21, "Si": 12, "S": 67.0}, "method": "One small cell of this glass, which a learned potential quenched from the melt. r²SCAN-D3 in the DFT code relaxed the atoms without spin, in a cell whose volume the potential had set, and HSE06 was run on the result. A gap lies between a cell's highest filled and lowest empty levels at Γ. The gap without tail states leaves about four orbitals per hundred atoms out of each band. The formation energy is from the elements' crystals, with no correction. The quench is many orders of magnitude faster than any real melt's, and the glass has no hydrogen or pores, so a deposited film may be denser or lighter. This composition may crystallise or unmix when it is really melted. In tests r²SCAN-D3 lowered the potential's resting cells by 20 to 75 meV/atom, so the potential's structures are approximate.", "check_against_measurements": "None of these values has been checked against measurements.", "atoms_in_the_cell": {"Ge": 17, "S": 54, "Si": 9}, "shows_crystalline_order": false, "formation_energy_ev_per_atom": -0.372, "r2scan_gap_ev": 1.487, "r2scan_gap_without_tail_states_ev": 2.506, "hse06_gap_ev": 2.162, "hse06_gap_without_tail_states_ev": 3.221, "relaxation": {"converged": true, "steps": 14, "energy_change_ev": -1.0, "largest_force_left_ev_per_angstrom": 0.052}, "structure_from_the_learned_potential": {"cubic_cell_side_angstrom": 13.71, "positions_angstrom": {"Ge": [[9.916, 3.731, 5.642], [8.508, 6.34, 7.881], [10.975, 3.834, 11.823], [11.24, 6.748, 12.106], [0.289, 0.709, 1.588], [0.038, 1.676, 8.959], [2.663, 3.351, 1.087], [9.213, 13.042, 12.709], [8.24, 2.635, 9.421], [3.1, 4.944, 11.855], [11.96, 7.632, 1.921], [2.996, 10.489, 5.664], [11.628, 12.227, 1.674], [1.463, 2.989, 6.724], [2.674, 1.285, 3.811], [12.279, 0.748, 12.186], [10.654, 1.249, 7.959]], "S": [[2.333, 12.411, 9.838], [5.925, 12.411, 9.682], [11.4, 5.396, 5.612], [10.874, 13.037, 11.213], [12.755, 5.168, 11.647], [2.868, 4.724, 6.513], [12.38, 5.452, 2.186], [4.653, 12.669, 12.655], [6.93, 12.355, 5.938], [0.205, 1.889, 11.169], [3.418, 2.903, 12.731], [10.848, 1.72, 5.78], [1.59, 8.732, 5.611], [11.095, 2.23, 13.352], [12.436, 13.676, 8.355], [4.599, 10.375, 4.11], [3.684, 0.067, 5.421], [9.726, 10.993, 4.089], [4.394, 10.238, 7.396], [4.022, 2.706, 2.75], [7.781, 5.838, 10.051], [2.085, 12.544, 5.827], [13.287, 3.542, 7.794], [3.591, 9.788, 10.808], [7.936, 11.26, 12.329], [0.877, 2.319, 4.662], [1.839, 10.389, 9.864], [10.66, 7.828, 10.186], [8.647, 0.533, 8.405], [11.852, 8.364, 13.523], [1.8, 6.118, 13.274], [10.605, 2.975, 9.678], [10.0, 7.526, 2.995], [12.325, 0.358, 2.961], [1.899, 5.007, 9.938], [2.147, 13.458, 2.29], [13.035, 11.476, 5.233], [11.805, 8.569, 5.729], [8.273, 3.999, 7.146], [7.634, 0.83, 12.119], [7.442, 9.141, 5.967], [10.742, 6.383, 8.766], [10.059, 11.23, 7.299], [0.472, 2.876, 1.126], [9.64, 13.329, 1.132], [9.632, 5.36, 12.79], [2.706, 5.595, 1.336], [4.965, 3.634, 9.282], [5.088, 5.984, 11.917], [13.442, 13.075, 13.543], [13.557, 9.061, 2.644], [4.664, 6.778, 8.554], [2.129, 1.445, 8.183], [9.293, 4.059, 3.509]], "Si": [[5.716, 5.543, 9.933], [11.16, 10.585, 5.604], [10.756, 5.61, 3.58], [6.553, 12.749, 11.686], [3.492, 5.005, 8.522], [13.48, 9.44, 4.758], [4.195, 11.859, 10.764], [8.515, 10.973, 5.851], [5.833, 10.521, 5.854]]}}, "structure_relaxed_by_dft": {"cubic_cell_side_angstrom": 13.71, "positions_angstrom": {"Ge": [[9.784, 3.704, 5.84], [8.602, 6.642, 7.809], [11.096, 3.743, 11.762], [11.095, 6.663, 12.075], [0.222, 0.731, 1.66], [0.117, 1.593, 8.999], [2.794, 3.336, 1.114], [9.136, 12.871, 12.639], [8.287, 2.869, 9.442], [3.251, 5.071, 11.96], [11.81, 7.471, 1.98], [3.059, 10.651, 5.466], [11.614, 12.257, 1.716], [1.615, 2.842, 6.831], [2.7, 1.213, 3.841], [12.215, 0.621, 12.213], [10.629, 1.237, 8.196]], "S": [[1.935, 12.391, 10.538], [5.525, 12.426, 9.775], [11.233, 5.403, 5.792], [10.881, 12.887, 11.202], [12.744, 5.19, 11.659], [3.068, 4.494, 6.619], [12.322, 5.355, 2.416], [4.701, 12.065, 12.886], [7.086, 12.435, 5.625], [0.093, 1.848, 11.212], [3.701, 3.023, 12.805], [10.832, 1.77, 6.043], [1.75, 8.855, 5.425], [10.976, 2.138, 13.263], [12.44, 13.651, 8.422], [4.57, 10.66, 3.824], [3.76, 0.118, 5.494], [9.9, 10.927, 3.882], [4.516, 10.353, 7.115], [4.11, 2.541, 2.741], [7.73, 6.611, 9.982], [2.115, 12.646, 5.901], [13.462, 3.486, 7.875], [3.296, 9.642, 10.665], [8.012, 11.06, 11.969], [0.949, 2.249, 4.785], [1.76, 10.545, 9.538], [10.714, 8.034, 10.358], [8.612, 0.637, 8.662], [11.629, 8.218, 13.595], [1.845, 6.055, 13.414], [10.731, 3.226, 9.485], [9.869, 7.416, 3.079], [12.133, 0.594, 2.854], [2.054, 4.923, 10.06], [2.023, 13.374, 2.389], [13.126, 11.489, 4.918], [12.013, 8.557, 5.73], [8.145, 4.065, 7.298], [7.449, 0.595, 12.206], [7.414, 9.193, 5.562], [10.822, 6.817, 8.707], [10.086, 11.107, 7.114], [0.6, 2.835, 1.111], [9.578, 13.215, 1.02], [9.511, 5.109, 12.491], [2.827, 5.546, 1.445], [5.286, 3.894, 9.447], [5.089, 6.335, 11.919], [13.395, 13.04, 13.626], [13.493, 8.895, 2.504], [4.53, 6.887, 8.434], [2.192, 1.244, 8.288], [9.181, 3.95, 3.692]], "Si": [[5.769, 5.964, 9.926], [11.299, 10.546, 5.456], [10.627, 5.522, 3.732], [6.452, 12.497, 11.699], [3.636, 4.972, 8.612], [13.58, 9.408, 4.586], [3.913, 11.67, 10.969], [8.594, 10.965, 5.571], [5.873, 10.658, 5.517]]}}, "run_times": ["a learned potential's quench at 0.5 K/ps in LAMMPS, 4 melts to a run, 4 runs (400 atoms): 5,088 to 7,165 s each on 4 vCPUs (AMD EPYC, Intel Xeon).", "a learned potential's quench of 6 small cells in LAMMPS (81 atoms): 200 s on 4 vCPUs (AMD EPYC).", "r²SCAN-D3 relaxation, 6 runs (80 to 82 atoms): 71 to 868 s each on 16 vCPUs (AMD EPYC, Intel Xeon).", "r²SCAN-D3 single point, 6 runs (80 to 82 atoms): 8 to 15 s each on 16 vCPUs (AMD EPYC, Intel Xeon).", "HSE06 single point, 6 runs (80 to 82 atoms): 17 to 53 s each on 16 vCPUs (AMD EPYC, Intel Xeon)."]}